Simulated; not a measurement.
{"formula": "BaCoSn", "space_group": "P4/nmm", "property": "orbital make-up of the electronic states", "method": {"name": "r²SCAN+rVV10, with Löwdin's projections of the states", "program": "our DFT code", "known_error": "In our tests on 61 crystals, our DFT code and VASP agreed within 0.05 eV on a centre and 1 point on a share nine times in ten, but another choice of orbitals often changes a share by 10 to 60% of itself, and typically moves a centre by 0.1 eV, or by 0.3 for an early metal's d and 0.7 for a metal's p."}, "notes": ["Our DFT code projects the states on free atoms' orbitals, made orthogonal by Löwdin's method, and our own script averages over energy, so counts and shares are approximate.", "A shell's centre is the mean energy of the middle 80% of its filled states, over all its element's atoms, and its marks are the means around their 10% and 90% points. Its count includes its share of the bonds, so a formally empty shell has one too.", "Energies are from the Fermi level, and states are counted down to −12 eV, or −17 for Ba 5p, Sn 5s and Sn 5p. A shell may have gaps between its marks, so its centre is a mean and needn't be a level. Weight in a distant band can pull a mark far out, and the centre too.", "Densities of states are of both spins, and are converged to about 5%, except beside narrow peaks and in dips. Those at the Fermi level are averaged over about 0.1 eV, so beside a steep edge they take in its tail.", "The rest of the states lies in shells that aren't named, such as most elements' outer s, or in no orbital, as between the atoms. Most metals' empty p shells aren't projected on, so their neighbours' counts and shares take in part of that weight.", "The empty d shell of Ba is projected on for the shares, and not for the counts.", "The d shell of Ba is wide enough to take in part of the neighbours' states, so its weight at the Fermi level can be too high.", "These states are calculated without spin–orbit coupling, which would split Ba 5p and Sn 5p.", "The remaining notes are on the crystal's structure and ground state.", "r²SCAN+rVV10 can give a metal moments that are too large, or that the real one lacks, and can choose the wrong order."], "caution": "The crystal's structure or ground state is in some doubt; see the notes after the results.", "structure": {"origin_choice": 2, "cell": {"a": 4.726, "c": 7.525}, "sites": [["Ba", "2c", 0.25, 0.25, 0.3215], ["Co", "2a", 0.75, 0.25, 0], ["Sn", "2c", 0.25, 0.25, 0.8357]], "relaxed_in": "r²SCAN+rVV10", "starting_structure": "a guess, made by putting other elements into a known structure and scaling its cell"}, "values": {"filled_shells": {"Ba 5p": {"electrons_per_atom": 6.0, "centre_eV": -13.76, "lower_mark_eV": -14.0, "upper_mark_eV": -13.4}, "Co 3d": {"electrons_per_atom": 7.8, "centre_eV": -2.25, "lower_mark_eV": -3.6, "upper_mark_eV": -0.8}, "Sn 5s": {"electrons_per_atom": 1.6, "centre_eV": -7.37, "lower_mark_eV": -8.3, "upper_mark_eV": -4.3}, "Sn 5p": {"electrons_per_atom": 3.7, "centre_eV": -2.11, "lower_mark_eV": -4.4, "upper_mark_eV": -0.4}}, "states_at_the_fermi_level_per_eV_per_atom": 0.66, "mean_states_per_eV_per_atom_in_ranges_from_the_fermi_level": {"−1.5 to 0 eV": 0.91, "−0.3 to 0 eV": 0.75, "0 to 0.3 eV": 0.52, "0 to 1.5 eV": 0.78}, "shares_at_the_fermi_level_percent": {"Ba 5d": 42, "Co 3d": 26, "Sn 5p": 24, "Sn 5s": 1, "the rest": 7}, "states_at_the_fermi_level_per_eV_per_atom_of_its_element": {"Ba 5d": 0.83, "Co 3d": 0.51, "Sn 5s": 0.013, "Sn 5p": 0.47}}, "ground_state": {"method": "r²SCAN+rVV10", "program": "our DFT code", "energy_above_hull_meV_per_atom": 304, "magnetic_order": "antiferromagnetic"}, "notes_on_the_results": {"notes": ["Within 1.5 eV of the Fermi level the density of states, per eV and atom and averaged over about 0.1 eV, is highest (1.36) at +1.40 eV. Within 1.5 eV of the Fermi level it is lowest (0.34) at +0.45 eV.", "The remaining notes are on the crystal's structure and ground state.", "The crystal's relaxation moved far from the starting structure.", "The crystal's strongest bonds, judged by their lengths, formed layers before its relaxation, and now form a three-dimensional network.", "In its magnetic order, a distortion strains the crystal by up to 0.5% and shifts atoms by up to 0.09 Å, which is averaged out in the structure that is given."]}, "run_times": {"this_property": ["Our DFT code, r²SCAN+rVV10 single point with density of states, 2 runs (12 atoms, 200 k-points, 1,008-point k-mesh for the density of states, spin-polarised): 3.2 to 3.4 min each on 16 vCPUs (AMD EPYC).", "Of these, the runs added for the analysis of the shells (methods run: r²SCAN+rVV10) used 51 vCPU-minutes.", "Of these, the runs added for the analysis of the Fermi level (methods run: r²SCAN+rVV10) used 54 vCPU-minutes.", "A calculation may also rest on runs that weren't added for it."]}}